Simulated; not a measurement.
{"formula": "Be3P2", "space_group": "P4_2/nmc", "property": "phonon spectrum", "method": {"name": "harmonic phonons by finite displacements in r²SCAN", "program": "The DFT code for the forces and phonopy 4.13 for the interpolation, with our own scripts for the force constants and sums", "known_error": "In our tests of r²SCAN on insulators without moments, the highest optical frequency at Γ, without any longitudinal shift, was typically 1.3% from the measured one (91 crystals) and the entropy at 298 K 1.2% (62), with nine in ten within about 6 and 4%, but one soft polar mode was 30% too low."}, "notes": ["The force constants are from frozen waves at 6 distinct wavevectors, on a superlattice that is at least 14 Å across.", "The LO–TO splitting is from Born charges and ε∞ found by perturbation theory with r²SCAN.", "The sums over the modes are given whether or not the crystal survives to each temperature, and leave out anharmonicity and thermal expansion.", "An instability between the calculated wavevectors could be missed, as could a weak one to a uniform strain.", "The Debye temperature is that of a Debye spectrum with the same mean frequency, and can lie far from the usual one, which rests on the sound waves.", "The dispersion's lines are in the reciprocal axes of the conventional cell, and run from Γ up to the wave that doubles the primitive cell. A point with * is interpolated, which is least sure for the lowest branches, and can make a real mode imaginary. At ζ = 0 the longitudinal modes have their shift for that direction. Only the lowest and the highest modes are listed, and … stands for the rest.", "The remaining notes are on the crystal's structure and ground state.", "The gap in r²SCAN is typically 20 to 30% too narrow, by our tests."], "caution": "The crystal's structure or ground state is in some doubt; see the notes after the results.", "values": {"has_imaginary_modes": false, "highest_frequency_cm-1": 655, "optical_frequencies_at_gamma_cm-1": [87, 87, 107, 113, 113, 114, 124, 129, 129, 131, 154, 154, 156, 170, 181, 181, 182, 187, 187, 189, 189, 189, 222, 232, 232, 248, 250, 250, 253, 253, 266, 268, 268, 275, 275, 287, 287, 310, 324, 334, 334, 340, 340, 341, 341, 348, 348, 350, 350, 352, 355, 362, 364, 366, 371, 371, 373, 373, 377, 380, 390, 390, 390, 394, 400, 400, 403, 427, 434, 446, 446, 453, 453, 474, 474, 484, 485, 486, 486, 486, 486, 492, 494, 494, 495, 495, 499, 501, 503, 512, 512, 514, 521, 521, 523, 523, 526, 527, 548, 551, 563, 571, 571, 572, 580, 580, 587, 587, 594, 594, 606, 614, 620, 629, 639, 641, 655], "frequencies_at_zone_boundary_cm-1": {"Z": [93, 93, 96, 96, 102, 102, 124, 124, 127, 127, 136, 136, 153, 153, 157, 157, 175, 175, 179, 179, 182, 182, 185, 185, 201, 201, 210, 210, 217, 217, 223, 223, 227, 227, 287, 287, 296, 296, 297, 297, 322, 322, 334, 334, 342, 342, 350, 350, 351, 351, 352, 352, 352, 352, 366, 366, 368, 368, 373, 373, 374, 374, 383, 383, 390, 390, 400, 400, 415, 415, 416, 416, 444, 444, 456, 456, 474, 474, 480, 480, 487, 487, 492, 492, 492, 492, 495, 495, 495, 495, 503, 503, 518, 518, 522, 522, 526, 526, 531, 531, 551, 551, 558, 558, 583, 583, 586, 586, 589, 589, 595, 595, 597, 597, 604, 604, 628, 628, 636, 636], "R": [100, 100, 106, 106, 106, 106, 123, 123, 144, 144, 163, 163, 170, 170, 171, 171, 179, 179, 192, 192, 222, 222, 227, 227, 236, 236, 238, 238, 245, 245, 253, 253, 264, 264, 268, 268, 289, 289, 295, 295, 301, 301, 314, 314, 317, 317, 323, 323, 338, 338, 349, 349, 353, 353, 353, 353, 365, 365, 372, 372, 377, 377, 383, 383, 390, 390, 405, 405, 407, 407, 429, 429, 445, 445, 470, 470, 472, 472, 475, 475, 484, 484, 485, 485, 488, 488, 495, 495, 500, 500, 501, 501, 510, 510, 513, 513, 518, 518, 518, 518, 553, 553, 562, 562, 572, 572, 574, 574, 585, 585, 585, 585, 595, 595, 601, 601, 621, 621, 628, 628], "X": [103, 103, 116, 116, 139, 139, 140, 140, 165, 165, 170, 170, 173, 173, 183, 183, 187, 187, 195, 195, 195, 195, 204, 204, 214, 214, 222, 222, 225, 225, 234, 234, 254, 254, 288, 288, 296, 296, 299, 299, 307, 307, 322, 322, 326, 326, 328, 328, 339, 339, 350, 350, 353, 353, 355, 355, 367, 367, 373, 373, 375, 375, 384, 384, 390, 390, 392, 392, 413, 413, 428, 428, 444, 444, 470, 470, 470, 470, 473, 473, 484, 484, 485, 485, 488, 488, 494, 494, 497, 497, 505, 505, 511, 511, 515, 515, 521, 521, 523, 523, 547, 547, 553, 553, 573, 573, 583, 583, 583, 583, 585, 585, 597, 597, 600, 600, 611, 611, 619, 619], "M": [152, 152, 157, 157, 158, 158, 158, 158, 165, 165, 167, 167, 171, 171, 176, 176, 215, 215, 223, 223, 227, 227, 230, 230, 245, 245, 246, 246, 247, 247, 249, 249, 273, 273, 282, 282, 289, 289, 292, 292, 294, 294, 294, 294, 305, 305, 311, 311, 322, 322, 341, 341, 348, 348, 355, 355, 362, 362, 375, 375, 384, 384, 385, 385, 392, 392, 396, 396, 412, 412, 415, 415, 462, 462, 463, 463, 464, 464, 476, 476, 484, 484, 487, 487, 490, 490, 491, 491, 493, 493, 499, 499, 503, 503, 511, 511, 520, 520, 521, 521, 525, 525, 528, 528, 560, 560, 566, 566, 573, 573, 576, 576, 595, 595, 606, 606, 612, 612, 626, 626], "A": [158, 158, 166, 166, 166, 166, 173, 173, 181, 181, 186, 186, 186, 186, 197, 197, 201, 201, 204, 204, 204, 204, 211, 211, 237, 237, 237, 237, 237, 237, 237, 237, 279, 279, 283, 283, 283, 283, 285, 285, 300, 300, 312, 312, 312, 312, 317, 317, 330, 330, 346, 346, 352, 352, 352, 352, 358, 358, 358, 358, 373, 373, 375, 375, 390, 390, 410, 410, 410, 410, 428, 428, 462, 462, 465, 465, 465, 465, 467, 467, 481, 481, 486, 486, 488, 488, 488, 488, 494, 494, 507, 507, 507, 507, 514, 514, 514, 514, 526, 526, 526, 526, 530, 530, 560, 560, 572, 572, 572, 572, 573, 573, 602, 602, 602, 602, 606, 606, 607, 607]}, "dispersion_cm-1": {"(ζ, 0, 0)": {"ζ = 0": [0, 0, 0, 87, 87, 107, 113, 113, 114, 124, 129, 129, 131, 154, 154, 156, 170, 181, 181, 182, 187, 187, "…", 620, 629, 639, 641, 655], "ζ = 1/4*": [57, 72, 96, 108, 115, 129, 131, 131, 141, 142, 143, 145, 152, 155, 166, 174, "…", 613, 620, 621, 627, 641], "ζ = 1/2": [103, 103, 116, 116, 139, 139, 140, 140, 165, 165, 170, 170, 173, 173, 183, 183, 187, 187, 195, 195, 195, 195, 204, 204, 214, 214, 222, 222, 225, 225, "…", 585, 585, 597, 597, 600, 600, 611, 611, 619, 619]}, "(ζ, ζ, 0)": {"ζ = 0": [0, 0, 0, 87, 87, 107, 113, 113, 114, 124, 129, 129, 131, 154, 154, 156, 170, 181, 181, 182, 187, 187, "…", 620, 629, 639, 641, 655], "ζ = 1/4*": [96, 97, 134, 136, 136, 140, 146, 146, 153, 158, 161, 164, 166, 166, 174, 181, "…", 603, 606, 611, 616, 640], "ζ = 1/2": [152, 152, 157, 157, 158, 158, 159, 159, 165, 165, 167, 167, 171, 171, 176, 176, 215, 215, 223, 223, 227, 227, 230, 230, 245, 245, 246, 246, 247, 247, "…", 576, 576, 595, 595, 606, 606, 612, 612, 626, 626]}, "(0, 0, ζ)": {"ζ = 0": [0, 0, 0, 87, 87, 107, 113, 113, 114, 124, 129, 129, 131, 154, 154, 156, 170, 181, 181, 182, 187, 187, 189, 189, "…", 620, 629, 639, 641, 655], "ζ = 1/4*": [51, 51, 70, 94, 94, 113, 119, 122, 122, 125, 125, 141, 145, 146, 146, 154, 164, 184, 184, 189, 189, 191, 191, "…", 623, 628, 630, 636, 647], "ζ = 1/2": [93, 93, 96, 96, 102, 102, 124, 124, 127, 127, 136, 136, 153, 153, 157, 157, 175, 175, 179, 179, 182, 182, 185, 185, 201, 201, 210, 210, 217, 217, "…", 595, 595, 597, 597, 604, 604, 628, 628, 636, 636]}}, "density_of_states": {"bin_width_cm-1": 40, "percent_of_modes": [0, 0, 2, 6, 9, 7, 5, 6, 11, 9, 4, 6, 15, 6, 8, 5, 0]}, "mean_frequency_cm-1": 375, "mean_frequency_by_element_cm-1": {"Be": 432, "P": 291}, "debye_temperature_of_the_mean_frequency_K": 720, "widest_gap_cm-1": 0, "zero_point_energy_meV_per_atom": 69.8, "vibrational_free_energy_meV_per_atom": {"50 K": 70, "100 K": 69, "200 K": 63, "298 K": 50, "600 K": -26, "1000 K": -181}, "vibrational_entropy_J_per_K_mol_atoms": {"50 K": 0.4, "100 K": 2.6, "200 K": 9.5, "298 K": 16.1, "600 K": 31.0, "1000 K": 43.1}, "isochoric_heat_capacity_J_per_K_mol_atoms": {"50 K": 1.3, "100 K": 5.8, "200 K": 14.2, "298 K": 18.8, "600 K": 23.1, "1000 K": 24.3}, "isochoric_specific_heat_at_298_K_J_per_g_K": 1.06, "mean_on_site_force_constant_N_per_m": {"Be": 108, "P": 187}, "rms_displacement_along_one_axis_at_298_K_Å": {"Be": 0.095, "P": 0.077}, "rms_displacement_along_one_axis_at_0_K_Å": {"Be": 0.071, "P": 0.048}, "rms_displacement_by_axis_at_298_K_Å": {"Be": {"c": 0.094, "perpendicular to c": 0.095}, "P": {"c": 0.076, "perpendicular to c": 0.077}}}, "structure": {"origin_choice": 2, "cell": {"a": 7.184, "c": 10.239}, "sites": [["Be", "8g", 0.25, 0.0096, 0.1302], ["Be", "8g", 0.25, 0.5013, 0.3806], ["Be", "8g", 0.25, 0.5103, 0.8704], ["P", "4c", 0.75, 0.25, 0.5022], ["P", "4d", 0.25, 0.25, 0.4948], ["P", "8f", -0.0001, 1.0001, 0.25]], "relaxed_in": "r²SCAN", "starting_structure": "a guess, made by putting other elements into another crystal's structure, and relaxing or resizing it with learned potentials"}, "ground_state": {"method": "r²SCAN", "program": "dft", "energy_above_hull_meV_per_atom": 0, "magnetic_order": "none"}, "notes_on_the_results": {"notes": ["The optical frequencies at Γ are without the shift of the longitudinal modes, which takes none above the highest.", "The zone's boundary is listed only where a wave doubles the cell. The softest mode there has 68% of its kinetic energy on P and 32% on Be, and moves the atoms mostly perpendicular to c.", "The spectrum has no gap wider than 6 cm⁻¹.", "The remaining notes are on the crystal's structure and ground state.", "Learned potentials relaxed some other structures of this formula and put them higher, and DFT didn't calculate them, so one may still be lower."]}, "run_times": {"this_property": ["r²SCAN single point, 85 runs: from 7 s (40 atoms, 64 k-points) to 80 s (80 atoms, 32 k-points) on 16 vCPUs, summing to 43 min.", "r²SCAN DFPT permittivity and Born charges with their ground state (40 atoms, 75 k-points, further k-points of its own for the field's response): 77 s on 16 vCPUs (Intel Xeon).", "phonopy, phonon spectrum and thermal properties from given force constants (40 atoms): 16 s on 4 vCPUs (Intel Xeon).", "phonopy, phonon density of states from given force constants (40 atoms): 4 s on 4 vCPUs (Intel Xeon).", "phonopy, phonon dispersion from given force constants (40 atoms): 4 s on 4 vCPUs (Intel Xeon).", "Together these used 12 vCPU-hours."]}}